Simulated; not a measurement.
{"series": "Clusters of 5 atoms on bare WC(0001), ending in W", "what_changes": "the metal", "about": "These values are gathered from the members' own records, and the series may have further members that aren't given here. A pair of members is compared in the methods that have both. The methods disagree on it if two put it in opposite orders, each by more than any stated margin, and it's otherwise too close to tell if one is within that margin. Signs are counted likewise. A percentage is null where the mean size is within the margin. Agreement between methods doesn't show that they're right.", "quantities": [{"quantity": "heaped less flat, for the whole cluster (positive if flat is lower), in eV", "methods_and_checks": ["Slab DFT in our DFT code, on the lowest flat and heaped clusters that a search with learned potentials and DFT found. Each semilocal method relaxed those, and any hybrid's or VASP's values are single points. A positive binding is a gain. One that breaks or much stretches a bond of the slab counts as reacted, and is used only where no other was found, or where most clusters react. A cluster is heaped if an atom sits on top of others, or stands over 1.2 Å above one and clearly further from the slab, so an upright one counts. Any other is called flat, and can be tilted, puckered or even three-dimensional. Either may be a saddle. This method missed our own marks against measurements. In r²SCAN+rVV10, dimers' binding on metals had a median error of 47% (0.09 eV; always guessing the measured median gives 34%), too strong in 6 of 14, with the right sign in 10 of 11 changes over 0.1 eV. Lone atoms' binding, nearly all on metals, had a median error of 26% (0.53 eV; always guessing the measured median gives 15%), too strong in 21 of 26, with the right sign in 48 of 62 changes over 0.1 eV. Whether the flat cluster of six is the lower gave the observed wetting in 50 of 59 pairs, and wrongly said 'wets' in 9 and 'does not wet' in 0, while guessing that metals alone are wetted gets 50. No nitride, silica or passivated face was among these. The search can miss a form's lowest cluster, and the slab, its mesh or a sheet's cell can be too small. A search of twice the effort from another seed, on 25 random pairs whose surface mostly stays intact, ended over 0.1 eV lower for 8 of 129 structures and as much higher for 1 (by at most 1.2 eV, or 11% of that one's binding against free atoms). It found 6 forms that the first hadn't, and missed 3. With a denser mesh (and a metal one layer thicker) or a wider sheet, the binding per atom of 12 clusters of four against free atoms moved by at most 0.09 eV (2%). Heaped less flat moved by at most 0.11 eV (10% of its mean size), but for one case whose new search missed the lowest heap, by 2.0 eV."], "members": [{"member": "Ag", "note": "Its own record lists doubts.", "r²SCAN+rVV10": 0.66, "RPBE": 0.37, "PBEsol": 0.71}, {"member": "Au", "note": "Its own record lists doubts.", "r²SCAN+rVV10": 0.67, "RPBE": 0.3, "PBEsol": 0.75}, {"member": "Co", "r²SCAN+rVV10": 1.41, "RPBE": 1.33}, {"member": "Cu", "r²SCAN+rVV10": 1.01, "RPBE": 0.75, "PBEsol": 1.01}, {"member": "Fe", "r²SCAN+rVV10": 1.47, "RPBE": 1.15}, {"member": "Ir", "note": "Its own record lists doubts.", "r²SCAN+rVV10": 2.94, "RPBE": 2.63, "PBEsol": 2.74}, {"member": "Mn", "r²SCAN+rVV10": 1.07, "RPBE": 1.06}, {"member": "Mo", "r²SCAN+rVV10": 1.24, "RPBE": 1.03, "PBEsol": 1.23}, {"member": "Ni", "r²SCAN+rVV10": 1.57, "RPBE": 1.43}, {"member": "Pd", "note": "Its own record lists doubts.", "r²SCAN+rVV10": 2.09, "RPBE": 1.71, "PBEsol": 2.01}, {"member": "Pt", "note": "Its own record lists doubts.", "r²SCAN+rVV10": 1.82, "RPBE": 1.49, "PBEsol": 1.64}, {"member": "Re", "r²SCAN+rVV10": 1.13, "RPBE": 0.98, "PBEsol": 1.21}, {"member": "Rh", "note": "Its own record lists doubts.", "r²SCAN+rVV10": 2.86, "RPBE": 2.66, "PBEsol": 2.7}, {"member": "Ru", "note": "Its own record lists doubts.", "r²SCAN+rVV10": 2.7, "RPBE": 2.57, "PBEsol": 2.91}, {"member": "W", "note": "Its own record lists doubts.", "r²SCAN+rVV10": 1.09, "RPBE": 0.84, "PBEsol": 1.01}], "agreement": {"margin": 0.05, "RPBE against r²SCAN+rVV10": {"on_each_member's_sign": {"agree": 15, "disagree": 0}, "on_each_pair's_order": {"agree": 97, "disagree": 2, "too_close_to_tell": 6}, "mean_difference": -0.229, "mean_absolute_difference_as_percent_of_the_mean_size": 14.5, "mean_absolute_difference_in_changes_between_members_as_percent_of_their_mean_size": 15.0}, "PBEsol against r²SCAN+rVV10": {"on_each_member's_sign": {"agree": 11, "disagree": 0}, "on_each_pair's_order": {"agree": 48, "disagree": 2, "too_close_to_tell": 5}, "mean_difference": -0.0264, "mean_absolute_difference_as_percent_of_the_mean_size": 6.2, "mean_absolute_difference_in_changes_between_members_as_percent_of_their_mean_size": 14.9}}}, {"quantity": "binding per atom, against lone adatoms, in eV", "methods_and_checks": ["Slab DFT in our DFT code, on the lowest flat and heaped clusters that a search with learned potentials and DFT found. Each semilocal method relaxed those, and any hybrid's or VASP's values are single points. A positive binding is a gain. One that breaks or much stretches a bond of the slab counts as reacted, and is used only where no other was found, or where most clusters react. A cluster is heaped if an atom sits on top of others, or stands over 1.2 Å above one and clearly further from the slab, so an upright one counts. Any other is called flat, and can be tilted, puckered or even three-dimensional. Either may be a saddle. This method missed our own marks against measurements. In r²SCAN+rVV10, dimers' binding on metals had a median error of 47% (0.09 eV; always guessing the measured median gives 34%), too strong in 6 of 14, with the right sign in 10 of 11 changes over 0.1 eV. Lone atoms' binding, nearly all on metals, had a median error of 26% (0.53 eV; always guessing the measured median gives 15%), too strong in 21 of 26, with the right sign in 48 of 62 changes over 0.1 eV. Whether the flat cluster of six is the lower gave the observed wetting in 50 of 59 pairs, and wrongly said 'wets' in 9 and 'does not wet' in 0, while guessing that metals alone are wetted gets 50. No nitride, silica or passivated face was among these. The search can miss a form's lowest cluster, and the slab, its mesh or a sheet's cell can be too small. A search of twice the effort from another seed, on 25 random pairs whose surface mostly stays intact, ended over 0.1 eV lower for 8 of 129 structures and as much higher for 1 (by at most 1.2 eV, or 11% of that one's binding against free atoms). It found 6 forms that the first hadn't, and missed 3. With a denser mesh (and a metal one layer thicker) or a wider sheet, the binding per atom of 12 clusters of four against free atoms moved by at most 0.09 eV (2%). Heaped less flat moved by at most 0.11 eV (10% of its mean size), but for one case whose new search missed the lowest heap, by 2.0 eV."], "members": [{"member": "Ag", "note": "Its own record lists doubts.", "r²SCAN+rVV10": 0.04, "RPBE": -0.01, "PBEsol": 0.12}, {"member": "Al", "note": "In PBEsol and RPBE a structure is from another search. Its own record lists doubts.", "r²SCAN+rVV10": 0.93, "RPBE": 0.9, "PBEsol": 0.99}, {"member": "Au", "note": "Its own record lists doubts.", "r²SCAN+rVV10": 0.02, "RPBE": -0.06, "PBEsol": 0.11}, {"member": "Co", "r²SCAN+rVV10": 0.16, "RPBE": 0.15}, {"member": "Cu", "r²SCAN+rVV10": 0.2, "RPBE": 0.17, "PBEsol": 0.26}, {"member": "Fe", "r²SCAN+rVV10": 0.21, "RPBE": 0.23}, {"member": "Ir", "note": "Its own record lists doubts.", "r²SCAN+rVV10": 0.29, "RPBE": 0.19, "PBEsol": 0.27}, {"member": "Mn", "r²SCAN+rVV10": 0.33, "RPBE": 0.37, "PBEsol": 0.41}, {"member": "Mo", "r²SCAN+rVV10": 0.44, "RPBE": 0.41, "PBEsol": 0.54}, {"member": "Ni", "r²SCAN+rVV10": 0.23, "RPBE": 0.16}, {"member": "Pd", "note": "Its own record lists doubts.", "r²SCAN+rVV10": 0.14, "RPBE": 0.03, "PBEsol": 0.16}, {"member": "Pt", "note": "Its own record lists doubts.", "r²SCAN+rVV10": 0.13, "RPBE": 0.02, "PBEsol": 0.12}, {"member": "Re", "r²SCAN+rVV10": 0.45, "RPBE": 0.34, "PBEsol": 0.49}, {"member": "Rh", "note": "Its own record lists doubts.", "r²SCAN+rVV10": 0.26, "RPBE": 0.18, "PBEsol": 0.25}, {"member": "Ru", "note": "Its own record lists doubts.", "r²SCAN+rVV10": 0.35, "RPBE": 0.23, "PBEsol": 0.35}, {"member": "W", "note": "Its own record lists doubts.", "r²SCAN+rVV10": 0.67, "RPBE": 0.6, "PBEsol": 0.73}], "agreement": {"margin": 0.04, "RPBE against r²SCAN+rVV10": {"on_each_member's_sign": {"agree": 12, "disagree": 0, "too_close_to_tell": 4}, "on_each_pair's_order": {"agree": 93, "disagree": 1, "too_close_to_tell": 26}, "mean_difference": -0.0588, "mean_absolute_difference_as_percent_of_the_mean_size": 21.9, "mean_absolute_difference_in_changes_between_members_as_percent_of_their_mean_size": 22.2}, "PBEsol against r²SCAN+rVV10": {"on_each_member's_sign": {"agree": 11, "disagree": 0, "too_close_to_tell": 2}, "on_each_pair's_order": {"agree": 67, "disagree": 0, "too_close_to_tell": 11}, "mean_difference": 0.0423, "mean_absolute_difference_as_percent_of_the_mean_size": 14.8, "mean_absolute_difference_in_changes_between_members_as_percent_of_their_mean_size": 17.2}}}, {"quantity": "energy per atom over the bulk metal, in eV", "methods_and_checks": ["Slab DFT in our DFT code, on the lowest flat and heaped clusters that a search with learned potentials and DFT found. Each semilocal method relaxed those, and any hybrid's or VASP's values are single points. A positive binding is a gain. One that breaks or much stretches a bond of the slab counts as reacted, and is used only where no other was found, or where most clusters react. A cluster is heaped if an atom sits on top of others, or stands over 1.2 Å above one and clearly further from the slab, so an upright one counts. Any other is called flat, and can be tilted, puckered or even three-dimensional. Either may be a saddle. This method missed our own marks against measurements. In r²SCAN+rVV10, dimers' binding on metals had a median error of 47% (0.09 eV; always guessing the measured median gives 34%), too strong in 6 of 14, with the right sign in 10 of 11 changes over 0.1 eV. Lone atoms' binding, nearly all on metals, had a median error of 26% (0.53 eV; always guessing the measured median gives 15%), too strong in 21 of 26, with the right sign in 48 of 62 changes over 0.1 eV. Whether the flat cluster of six is the lower gave the observed wetting in 50 of 59 pairs, and wrongly said 'wets' in 9 and 'does not wet' in 0, while guessing that metals alone are wetted gets 50. No nitride, silica or passivated face was among these. The search can miss a form's lowest cluster, and the slab, its mesh or a sheet's cell can be too small. A search of twice the effort from another seed, on 25 random pairs whose surface mostly stays intact, ended over 0.1 eV lower for 8 of 129 structures and as much higher for 1 (by at most 1.2 eV, or 11% of that one's binding against free atoms). It found 6 forms that the first hadn't, and missed 3. With a denser mesh (and a metal one layer thicker) or a wider sheet, the binding per atom of 12 clusters of four against free atoms moved by at most 0.09 eV (2%). Heaped less flat moved by at most 0.11 eV (10% of its mean size), but for one case whose new search missed the lowest heap, by 2.0 eV."], "members": [{"member": "Ag", "note": "Its own record lists doubts.", "r²SCAN+rVV10": 0.02, "RPBE": -0.15, "PBEsol": -0.06}, {"member": "Al", "note": "In PBEsol and RPBE a structure is from another search. Its own record lists doubts.", "r²SCAN+rVV10": -0.65, "RPBE": -0.52, "PBEsol": -0.62}, {"member": "Au", "note": "Its own record lists doubts.", "r²SCAN+rVV10": -0.36, "RPBE": -0.52, "PBEsol": -0.43}, {"member": "Co", "r²SCAN+rVV10": 0.29, "RPBE": 0.23}, {"member": "Cu", "r²SCAN+rVV10": 0.11, "RPBE": -0.04, "PBEsol": 0.07}, {"member": "Fe", "r²SCAN+rVV10": 0.37, "RPBE": 0.33}, {"member": "Ir", "note": "Its own record lists doubts.", "r²SCAN+rVV10": -0.05, "RPBE": -0.26, "PBEsol": -0.01}, {"member": "Mo", "r²SCAN+rVV10": 0.98, "RPBE": 0.87, "PBEsol": 0.98}, {"member": "Ni", "r²SCAN+rVV10": 0.07, "RPBE": -0.14}, {"member": "Pd", "note": "Its own record lists doubts.", "r²SCAN+rVV10": -0.57, "RPBE": -0.73, "PBEsol": -0.62}, {"member": "Pt", "note": "Its own record lists doubts.", "r²SCAN+rVV10": -0.72, "RPBE": -0.88, "PBEsol": -0.68}, {"member": "Re", "r²SCAN+rVV10": 1.24, "RPBE": 1.09, "PBEsol": 1.22}, {"member": "Rh", "note": "Its own record lists doubts.", "r²SCAN+rVV10": -0.35, "RPBE": -0.53, "PBEsol": -0.3}, {"member": "Ru", "note": "Its own record lists doubts.", "r²SCAN+rVV10": 0.35, "RPBE": 0.2, "PBEsol": 0.39}, {"member": "W", "note": "Its own record lists doubts.", "r²SCAN+rVV10": 1.55, "RPBE": 1.4, "PBEsol": 1.48}], "agreement": {"margin": 0.04, "RPBE against r²SCAN+rVV10": {"on_each_member's_sign": {"agree": 12, "disagree": 1, "too_close_to_tell": 2}, "on_each_pair's_order": {"agree": 97, "disagree": 1, "too_close_to_tell": 7}, "mean_difference": -0.129, "mean_absolute_difference_as_percent_of_the_mean_size": 28.5, "mean_absolute_difference_in_changes_between_members_as_percent_of_their_mean_size": 10.5}, "PBEsol against r²SCAN+rVV10": {"on_each_member's_sign": {"agree": 10, "disagree": 0, "too_close_to_tell": 2}, "on_each_pair's_order": {"agree": 63, "disagree": 1, "too_close_to_tell": 2}, "mean_difference": -0.0108, "mean_absolute_difference_as_percent_of_the_mean_size": 7.6, "mean_absolute_difference_in_changes_between_members_as_percent_of_their_mean_size": 6.7}}}]}